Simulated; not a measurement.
{"material": "P2₁2₁2 Pd₇Se₄(100) on I4/mcm Ba₃SiO₅(001)", "family": "metals on semiconductors and insulators", "design": {"substrate": "Ba3SiO5", "film": "Pd7Se4", "fit": 1}, "method": "One abrupt interface between two stoichiometric slabs in vacuum, at 0 K, with the film strained to the substrate. Indices are on the axes of each space group's standard setting. Each crystal was relaxed beforehand in r²SCAN+rVV10 in VASP. The learned potential PET-MAD ranked its faces and endings, and with D3 chose the arrangement, and but for magnetic metals and some other magnets set the film's thinning and inner displacements and each slab's far face, which DFT holds as they are. r²SCAN+rVV10 in our DFT code (PAW, 480 eV, dipole correction) relaxed up to 6 Å on each side of the interface, and the same atoms of each slab alone, for up to three pairs of endings. The values are those of the pair with the highest work of separation less the cost of its two cuts, which is the potential's less what the bare slabs gain in DFT. That pair's bare film is then compared, by its shape, with a table, made once beforehand, of the substrates that this library's calculations relaxed for the same cut of its face. Here the most like of them lies clearly above the lowest in a cell that tiles this one, of those with no more paired anions. So the film is also started from that lowest slab, strained to fit, and relaxed and run in the same way as the search's. It ends 0.14 J/m² lower, so the work of separation, the film's bare levels and the dipole are that film's. Band edges are those of the unstrained bulk crystals in HSE06, plus any spin–orbit shift, lined up by the atoms' potentials in each slab's middle, and followed to the interface along any field there. The spin–orbit shifts of Ba₃SiO₅ are from r²SCAN in VASP.", "check_against_measurements": {"summary": "The barriers were compared with published measurements on 249 pairs, whatever face was measured and with a pair's two barriers related by its measured gap, and were 0.45 eV off for electrons and 0.53 for holes (root mean square), with the largest misses on wide gaps. Their differences between two substrates under one metal beat predicting none, though for electrons only narrowly without the gaps of over 5 eV, but those between two metals on one substrate didn't: they were 0.44 eV off against 0.38, though 70% of those measured at 0.2 eV or more had the right sign. The works were compared with those of 62 pairs, mostly from liquid drops on ceramics or glass and then raised by 28% (the median by which the solid metals' calculated surface energies exceed their liquids' measured surface tensions), and were 0.76 J/m² too high on average, most of all on nitrides, SiC and diamond, and their differences were worse than predicting none (1.04 against 0.54 J/m²). The dipole is unchecked. Where two metals' barriers were calculated to differ by 0.65 eV or more, the measured difference was typically a third of that, so a ranking of metals is the calculation's, and may not hold in real contacts. The 25 electron barriers that were calculated at 0.6 eV or less, with 1.5 eV or more for holes, were 0.5 eV too low on average. About a fifth of the library was added after this comparison: most of its magnets, ordered alloys and semimetals, every crystal of over 24 atoms, and those with Pr, Nd or a noble gas. Eleven electron barriers with those metals, seven of them Cr's, were then 0.77 eV off, or 0.43 without Cr on BN, which was 2.2 eV too low. Three more were stopped unfinished.", "properties": {"electron barrier": {"bar": "missed, with an error in a change of substrate of 0.63 eV, against a bar of 0.40 and 1.31 for predicting no change", "least_change_taken_as_resolved": "0.65 eV"}, "hole barrier": {"bar": "missed, with an error in a change of substrate of 0.80 eV, against a bar of 0.40 and 1.71 for predicting no change", "least_change_taken_as_resolved": "0.8 eV"}}, "failed": {"a barrier's change between two metals on one substrate": "an error of 0.44 eV, against a bar of 0.40 and 0.38 for predicting no change", "work of separation": "an error in a change of 1.04 J/m², against a bar of 0.45 and 0.54 for predicting no change"}}, "known_limit": "Against measurements of liquid metals on crystals with a gap, this method's works of separation did worse than predicting no change. They are those of ideal, clean faces, and can be many times the measured ones, above all on diamond, SiC and nitrides. Our DFT code often warns that a k-mesh, which is shifted off Γ, lacks the crystal's symmetry. For 107 bulk crystals with that warning, the HSE06 gaps were within 0.1 eV of VASP's. Its effect on the slabs is untested.", "warnings": ["Nothing tests how far the two crystals would react in time, or whether this interface could be grown. Other faces, endings or oxygen contents can give very different values."], "caution": "Some of these results are doubtful; see the notes after them.", "substrate": {"formula": "Ba3SiO5", "space_group": "I4/mcm", "lattice_lengths_A": [7.252, 7.252, 11.241], "face": "(001)", "cells_in_the_ending": 1, "outer_planes_before_relaxing": "Ba₂O, O₄ at 1.8 Å, Ba₂Si₂ at 2.8 Å (the cut goes through a plane of Ba₄O₂, and leaves it partly filled, with Ba₂O)", "on_the_relaxed_bare_face": "each element's outermost atom lies at a depth of 0.0 Å for O, 0.1 Å for Ba and 2.6 Å for Si", "hse06_gap_eV": 4.94, "r2scan_rvv10_gap_without_spin_orbit_coupling_eV": 3.93, "spin_orbit_coupling_included": true, "bare_ionisation_energy_eV": 2.91, "bare_electron_affinity_eV": -2.03}, "film": {"formula": "Pd7Se4", "space_group": "P2_12_12", "lattice_lengths_A": [6.988, 10.298, 5.315], "face": "(100)", "cells_in_the_ending": 1, "outer_planes_before_relaxing": "Pd, PdSe at 0.9 Å, Pd₂ at 1.4 Å, PdSe₂ at 2.2 Å", "on_the_relaxed_bare_face": "each element's outermost atom lies at a depth of 0.0 Å for Se and 0.6 Å for Pd", "note": "The lattice lengths are the unstrained crystal's, and the bare levels the strained film's.", "bare_work_function_eV": 5.18}, "fit": "2 cells of Pd₇Se₄(100) on 2 of Ba₃SiO₅(001), with [010] along [110], in 105.2 Å² and 232 atoms; the film is strained by −0.4% and −3.5% in the plane and +3.5% along its normal", "values": {"electron_barrier_eV": 3.88, "hole_barrier_eV": 1.06, "work_of_separation_J_per_m2": 0.94, "shortest_distance_across_A": 2.0, "interface_dipole_eV": 3.34}, "standard_errors": {}, "definitions": {"electron_barrier_eV": "The substrate's conduction edge less the Fermi level.", "hole_barrier_eV": "The Fermi level less the substrate's valence edge.", "work_of_separation_J_per_m2": "The energy to part the interface into two relaxed slabs, with the film still strained.", "shortest_distance_across_A": "The shortest distance between an atom of the substrate and one of the film.", "interface_dipole_eV": "How far joining raises the film's levels against the substrate's, from where a common vacuum level puts them."}, "search": ["the learned potential PET-MAD, with D3's dispersion, relaxed 96 placings of 3 pairs of endings, and has a work of separation of 1.09 J/m² for this one, against its own bare slabs", "Ba₃SiO₅ ends, before relaxing and in one cell of its face, in Ba₂O, O₄ at 1.8 Å, Ba₂Si₂ at 2.8 Å (the cut goes through a plane of Ba₄O₂, and leaves it partly filled, with Ba₂O)", "Pd₇Se₄ ends, before relaxing and in one cell of its face, in Pd, PdSe at 0.9 Å, Pd₂ at 1.4 Å, PdSe₂ at 2.2 Å", "Pd₇Se₄ is chiral, and the search may have laid it in either hand"], "other_endings": ["with Pd₇Se₄ ending in PdSe, Pd₂ at 0.6 Å, PdSe₂ at 1.3 Å, Pd₂ at 2.1 Å, the search's own cells rank 0.09 J/m² behind in the same DFT, and that pair was taken no further", "with Pd₇Se₄ ending in Se, Pd₂ at 0.5 Å, PdSe₂ at 1.2 Å, Pd₂ at 2.0 Å, the search's own cells rank 0.15 J/m² behind in the same DFT, and that pair was taken no further"], "bonding": "shortest distance across 2.00 Å (Pd–O, the film's atom first); contacts within 1.17 times their covalent radii and 0.7 Å of both atoms' shortest: Pd–O 2.9 per nm² at 2.00–2.13 Å, Pd–Ba 7.6 per nm² at 3.19–3.88 Å, Se–Ba 4.8 per nm² at 3.52–3.74 Å", "structure": {"cell_A": [[7.252, 7.252, 0.0], [-7.252, 7.252, 0.0], [0.0, 0.0, 51.2]], "symbols": "Ba Ba O O O O O Ba Ba Si Si O O O O Ba Ba Ba Ba O O O O O O Ba Ba Si Si O O O O Ba Ba Ba Ba O O O O O O Ba Ba Si Si O O O O Ba Ba Ba Ba O O O O O O Ba Ba Si Si O O O O Ba Ba O Ba Ba O O O O O Ba Ba Si Si O O O O Ba Ba Ba Ba O O O O O O Ba Ba Si Si O O O O Ba Ba Ba Ba O O O O O O Ba Ba Si Si O O O O Ba Ba Ba Ba O O O O O O Ba Ba Si Si O O O O Ba Ba O Se Pd Pd Pd Se Se Pd Pd Se Pd Pd Se Pd Pd Pd Se Se Pd Pd Se Pd Pd Se Pd Pd Pd Se Se Pd Pd Se Pd Pd Se Pd Pd Pd Se Se Pd Pd Se Pd Pd Se Pd Pd Pd Se Se Pd Pd Se Pd Pd Se Pd Pd Pd Se Se Pd Pd Se Pd Pd Se Pd Pd Pd Se Se Pd Pd Se Pd Pd Se Pd Pd Pd Se Se Pd Pd Se Pd Pd", "substrate_atoms": 144, "positions_from_the_learned_potential_A": [[-1.16, 9.18, 6.82], [1.16, 5.32, 6.81], [7.24, 7.24, 6.76], [-2.74, 8.32, 8.52], [-0.98, 11.71, 8.41], [2.74, 6.19, 8.51], [0.99, 2.77, 8.43], [0.0, 0.0, 9.54], [3.63, 3.63, 9.49], [0.0, 3.62, 9.42], [-3.63, 7.25, 9.39], [-0.88, 9.91, 10.43], [4.6, 6.38, 10.42], [0.88, 4.6, 10.41], [-4.6, 8.11, 10.43], [2.31, 5.93, 12.23], [-2.31, 8.57, 12.23], [1.32, 2.31, 12.23], [-1.32, 12.2, 12.23], [3.63, 3.63, 12.23], [0.0, 0.0, 12.23], [0.93, 4.55, 14.06], [-4.55, 8.18, 14.06], [-0.93, 9.95, 14.06], [4.55, 6.32, 14.06], [3.63, 3.63, 15.04], [0.0, 0.0, 15.04], [-3.63, 7.25, 15.04], [-0.0, 3.63, 15.04], [2.7, 6.32, 16.02], [0.93, 2.7, 16.02], [-2.7, 8.18, 16.02], [-0.93, 11.81, 16.02], [-1.32, 9.56, 17.85], [1.32, 4.94, 17.85], [4.94, 5.93, 17.85], [-4.94, 8.57, 17.85], [0.0, 0.0, 17.85], [3.63, 3.63, 17.85], [-2.7, 8.18, 19.68], [-0.93, 11.81, 19.68], [2.7, 6.32, 19.68], [0.93, 2.7, 19.68], [0.0, 0.0, 20.66], [3.63, 3.63, 20.66], [-0.0, 3.63, 20.66], [-3.63, 7.25, 20.66], [-0.93, 9.95, 21.64], [4.55, 6.32, 21.64], [0.93, 4.55, 21.64], [-4.55, 8.18, 21.64], [2.31, 5.93, 23.44], [-2.31, 8.56, 23.43], [1.3, 2.31, 23.48], [-1.3, 12.18, 23.47], [3.62, 3.64, 23.41], [0.0, 0.01, 23.53], [1.0, 4.46, 25.19], [-4.31, 8.35, 25.21], [-1.03, 9.96, 25.23], [4.47, 6.26, 25.18], [3.59, 3.61, 26.07], [7.19, 7.22, 26.31], [-3.65, 7.3, 26.3], [0.08, 3.64, 26.31], [2.67, 6.24, 27.22], [1.04, 2.64, 27.18], [-2.63, 7.99, 27.37], [-1.1, 11.81, 27.18], [4.67, 5.53, 28.98], [-4.92, 8.72, 29.03], [-3.78, 10.72, 30.18], [-1.16, 1.93, 6.82], [1.16, 12.57, 6.81], [-0.01, 7.24, 6.76], [4.51, 8.32, 8.52], [-0.98, 4.45, 8.41], [-4.51, 6.19, 8.51], [0.99, 10.02, 8.43], [0.0, 7.25, 9.54], [-3.63, 3.63, 9.49], [0.0, 10.87, 9.42], [3.63, 7.25, 9.39], [-0.88, 2.66, 10.43], [-2.65, 6.38, 10.42], [0.88, 11.85, 10.41], [2.65, 8.11, 10.43], [-4.94, 5.93, 12.23], [4.94, 8.57, 12.23], [1.32, 9.56, 12.23], [-1.32, 4.94, 12.23], [3.63, 10.88, 12.23], [0.0, 7.25, 12.23], [0.93, 11.81, 14.06], [2.7, 8.18, 14.06], [-0.93, 2.7, 14.06], [-2.7, 6.32, 14.06], [3.63, 10.88, 15.04], [0.0, 7.25, 15.04], [3.63, 7.25, 15.04], [-0.0, 10.88, 15.04], [-4.55, 6.32, 16.02], [0.93, 9.95, 16.02], [4.55, 8.18, 16.02], [-0.93, 4.55, 16.02], [-1.32, 2.31, 17.85], [1.32, 12.2, 17.85], [-2.31, 5.93, 17.85], [2.31, 8.57, 17.85], [0.0, 7.25, 17.85], [3.63, 10.88, 17.85], [4.55, 8.18, 19.68], [-0.93, 4.55, 19.68], [-4.55, 6.32, 19.68], [0.93, 9.95, 19.68], [0.0, 7.25, 20.66], [3.63, 10.88, 20.66], [-0.0, 10.88, 20.66], [3.63, 7.25, 20.66], [-0.93, 2.7, 21.64], [-2.7, 6.32, 21.64], [0.93, 11.81, 21.64], [2.7, 8.18, 21.64], [-4.96, 5.94, 23.51], [4.94, 8.58, 23.52], [1.32, 9.58, 23.53], [-1.32, 4.92, 23.51], [3.61, 10.88, 23.42], [0.0, 7.24, 23.54], [0.87, 11.74, 25.32], [2.77, 8.23, 25.39], [-0.95, 2.74, 25.34], [-2.83, 6.23, 25.34], [-3.63, 3.72, 26.23], [-0.01, 7.27, 26.18], [3.65, 7.16, 26.28], [-0.11, 10.83, 26.31], [-4.84, 6.63, 27.18], [0.78, 9.76, 27.15], [4.67, 7.89, 27.33], [-0.77, 4.74, 27.16], [-2.07, 5.77, 28.97], [2.42, 8.81, 28.75], [-3.64, 3.82, 28.74], [-3.65, 10.34, 44.44], [-0.04, 4.37, 43.93], [5.51, 7.46, 43.6], [-2.12, 11.81, 43.16], [3.31, 6.46, 43.26], [0.15, 1.93, 43.62], [2.32, 4.15, 42.7], [-1.83, 2.55, 42.35], [-0.55, 13.48, 41.93], [-5.28, 8.83, 41.97], [3.2, 7.6, 41.02], [0.63, 4.84, 41.02], [-3.15, 10.81, 40.6], [5.84, 7.84, 40.32], [-0.97, 3.4, 39.68], [0.85, 1.57, 39.7], [3.8, 5.73, 39.65], [1.82, 3.84, 39.07], [-1.24, 12.79, 38.82], [4.74, 8.98, 38.44], [1.94, 6.5, 38.34], [-6.41, 7.56, 37.47], [-3.9, 10.36, 37.34], [-0.1, 4.37, 37.0], [5.44, 7.41, 36.73], [-2.24, 11.89, 36.12], [3.18, 6.42, 36.15], [0.1, 2.16, 36.09], [2.2, 4.15, 35.46], [-2.09, 2.5, 35.18], [-0.72, 13.48, 34.82], [-5.24, 8.79, 34.73], [3.15, 7.62, 34.0], [0.78, 4.89, 33.63], [-3.13, 10.97, 33.5], [5.73, 7.86, 33.19], [-0.92, 3.42, 32.52], [1.0, 1.78, 32.31], [3.77, 5.88, 32.38], [2.08, 3.98, 31.7], [-1.14, 12.65, 31.81], [4.82, 9.14, 31.27], [1.71, 6.65, 31.28], [-0.38, 0.44, 30.65], [-0.02, 6.71, 44.44], [-3.67, 8.0, 43.93], [1.88, 11.09, 43.6], [1.5, 8.19, 43.16], [-0.32, 10.08, 43.26], [-3.47, 5.56, 43.62], [-1.31, 7.77, 42.7], [-5.46, 6.18, 42.35], [3.08, 9.85, 41.93], [-1.65, 5.21, 41.97], [-0.42, 11.22, 41.02], [-2.99, 8.47, 41.02], [0.48, 7.18, 40.6], [2.22, 11.46, 40.32], [-4.6, 7.02, 39.68], [-2.78, 5.2, 39.7], [0.17, 9.35, 39.65], [-1.81, 7.46, 39.07], [2.39, 9.16, 38.82], [1.11, 12.61, 38.44], [-1.69, 10.12, 38.34], [-2.78, 3.94, 37.47], [-0.27, 6.73, 37.34], [-3.73, 8.0, 37.0], [1.82, 11.03, 36.73], [1.37, 8.27, 36.13], [-0.45, 10.05, 36.14], [-3.39, 5.81, 36.07], [-1.46, 7.8, 35.49], [-5.62, 6.11, 35.23], [2.81, 9.95, 34.75], [-1.48, 5.17, 34.69], [-0.43, 11.17, 33.92], [-3.01, 8.6, 33.8], [0.46, 7.29, 33.54], [2.1, 11.68, 33.13], [-4.57, 7.12, 32.49], [-2.7, 5.23, 32.47], [-0.05, 9.37, 32.23], [-1.72, 7.44, 31.99], [2.37, 9.15, 31.93], [1.18, 12.96, 31.02], [-2.07, 10.12, 31.14], [3.09, 11.4, 30.65]], "relaxed_positions_A": [[-1.16, 9.18, 6.82], [1.16, 5.32, 6.81], [7.24, 7.24, 6.76], [-2.74, 8.32, 8.52], [-0.98, 11.71, 8.41], [2.74, 6.19, 8.51], [0.99, 2.77, 8.43], [0.0, 0.0, 9.54], [3.63, 3.63, 9.49], [0.0, 3.62, 9.42], [-3.63, 7.25, 9.39], [-0.88, 9.91, 10.43], [4.6, 6.38, 10.42], [0.88, 4.6, 10.41], [-4.6, 8.11, 10.43], [2.31, 5.93, 12.23], [-2.31, 8.57, 12.23], [1.32, 2.31, 12.23], [-1.32, 12.2, 12.23], [3.63, 3.63, 12.23], [0.0, 0.0, 12.23], [0.93, 4.55, 14.06], [-4.55, 8.18, 14.06], [-0.93, 9.95, 14.06], [4.55, 6.32, 14.06], [3.63, 3.63, 15.04], [0.0, 0.0, 15.04], [-3.63, 7.25, 15.04], [0.0, 3.63, 15.04], [2.7, 6.32, 16.02], [0.93, 2.7, 16.02], [-2.7, 8.18, 16.02], [-0.93, 11.81, 16.02], [-1.32, 9.56, 17.85], [1.32, 4.94, 17.85], [4.94, 5.93, 17.85], [-4.94, 8.57, 17.85], [0.0, 0.0, 17.85], [3.63, 3.63, 17.85], [-2.7, 8.18, 19.68], [-0.93, 11.81, 19.68], [2.7, 6.32, 19.68], [0.93, 2.7, 19.68], [0.0, 0.0, 20.66], [3.63, 3.63, 20.66], [0.0, 3.63, 20.66], [-3.63, 7.25, 20.66], [-0.93, 9.95, 21.64], [4.55, 6.32, 21.64], [0.93, 4.55, 21.64], [-4.55, 8.18, 21.64], [2.32, 5.93, 23.44], [-2.32, 8.55, 23.43], [1.28, 2.31, 23.48], [-1.29, 12.18, 23.47], [3.62, 3.62, 23.43], [-0.0, -0.0, 23.57], [0.99, 4.46, 25.2], [-4.42, 8.29, 25.2], [-1.01, 9.97, 25.21], [4.47, 6.25, 25.18], [3.6, 3.58, 26.06], [7.21, 7.21, 26.31], [-3.66, 7.33, 26.31], [0.06, 3.63, 26.32], [2.66, 6.24, 27.22], [1.03, 2.63, 27.19], [-2.7, 8.17, 27.34], [-1.1, 11.8, 27.17], [4.64, 5.49, 28.96], [-4.91, 8.76, 29.04], [-3.79, 10.7, 30.24], [-1.16, 1.93, 6.82], [1.16, 12.57, 6.81], [-0.01, 7.24, 6.76], [4.51, 8.32, 8.52], [-0.98, 4.45, 8.41], [-4.51, 6.19, 8.51], [0.99, 10.02, 8.43], [0.0, 7.25, 9.54], [-3.63, 3.63, 9.49], [0.0, 10.87, 9.42], [3.63, 7.25, 9.39], [-0.88, 2.66, 10.43], [-2.65, 6.38, 10.42], [0.88, 11.85, 10.41], [2.65, 8.11, 10.43], [-4.94, 5.93, 12.23], [4.94, 8.57, 12.23], [1.32, 9.56, 12.23], [-1.32, 4.94, 12.23], [3.63, 10.88, 12.23], [0.0, 7.25, 12.23], [0.93, 11.81, 14.06], [2.7, 8.18, 14.06], [-0.93, 2.7, 14.06], [-2.7, 6.32, 14.06], [3.63, 10.88, 15.04], [0.0, 7.25, 15.04], [3.63, 7.25, 15.04], [0.0, 10.88, 15.04], [-4.55, 6.32, 16.02], [0.93, 9.95, 16.02], [4.55, 8.18, 16.02], [-0.93, 4.55, 16.02], [-1.32, 2.31, 17.85], [1.32, 12.2, 17.85], [-2.31, 5.93, 17.85], [2.31, 8.57, 17.85], [0.0, 7.25, 17.85], [3.63, 10.88, 17.85], [4.55, 8.18, 19.68], [-0.93, 4.55, 19.68], [-4.55, 6.32, 19.68], [0.93, 9.95, 19.68], [0.0, 7.25, 20.66], [3.63, 10.88, 20.66], [0.0, 10.88, 20.66], [3.63, 7.25, 20.66], [-0.93, 2.7, 21.64], [-2.7, 6.32, 21.64], [0.93, 11.81, 21.64], [2.7, 8.18, 21.64], [-4.96, 5.96, 23.5], [4.94, 8.57, 23.52], [1.32, 9.58, 23.52], [-1.31, 4.92, 23.52], [3.61, 10.9, 23.45], [0.01, 7.24, 23.56], [0.89, 11.76, 25.33], [2.81, 8.25, 25.42], [-0.96, 2.75, 25.36], [-2.77, 6.29, 25.38], [-3.67, 3.74, 26.2], [0.02, 7.25, 26.16], [3.67, 7.14, 26.29], [-0.1, 10.83, 26.31], [-4.74, 6.57, 27.26], [0.79, 9.76, 27.15], [4.7, 7.83, 27.36], [-0.78, 4.74, 27.17], [-2.19, 5.82, 28.85], [2.43, 8.78, 28.72], [-3.65, 3.8, 28.73], [-3.61, 10.35, 44.45], [-0.0, 4.38, 43.94], [5.55, 7.47, 43.6], [-2.08, 11.82, 43.17], [3.35, 6.47, 43.26], [0.19, 1.94, 43.62], [2.36, 4.16, 42.71], [-1.79, 2.56, 42.36], [-0.51, 13.49, 41.93], [-5.24, 8.84, 41.97], [3.24, 7.61, 41.02], [0.67, 4.85, 41.03], [-3.11, 10.82, 40.61], [5.88, 7.85, 40.32], [-0.93, 3.4, 39.69], [0.89, 1.58, 39.71], [3.84, 5.74, 39.66], [1.86, 3.85, 39.08], [-1.19, 12.8, 38.82], [4.78, 8.99, 38.45], [1.98, 6.5, 38.34], [-6.37, 7.57, 37.48], [-3.86, 10.37, 37.35], [-0.06, 4.38, 37.0], [5.48, 7.42, 36.74], [-2.21, 11.91, 36.12], [3.2, 6.45, 36.14], [0.11, 2.17, 36.12], [2.24, 4.15, 35.47], [-2.08, 2.47, 35.18], [-0.7, 13.51, 34.82], [-5.22, 8.79, 34.79], [3.12, 7.65, 33.94], [0.79, 4.92, 33.66], [-3.14, 10.97, 33.48], [5.73, 7.88, 33.15], [-0.9, 3.46, 32.53], [0.93, 1.73, 32.41], [3.88, 5.89, 32.42], [2.04, 3.96, 31.74], [-1.06, 12.68, 31.77], [4.85, 9.2, 31.25], [1.86, 6.62, 31.29], [-0.43, 0.46, 30.56], [0.02, 6.72, 44.45], [-3.63, 8.01, 43.94], [1.93, 11.1, 43.6], [1.54, 8.2, 43.17], [-0.28, 10.09, 43.26], [-3.43, 5.57, 43.62], [-1.27, 7.78, 42.71], [-5.42, 6.19, 42.36], [3.12, 9.86, 41.93], [-1.61, 5.22, 41.97], [-0.38, 11.23, 41.02], [-2.95, 8.48, 41.03], [0.52, 7.19, 40.61], [2.26, 11.47, 40.32], [-4.56, 7.03, 39.69], [-2.74, 5.21, 39.71], [0.21, 9.36, 39.66], [-1.77, 7.47, 39.08], [2.43, 9.17, 38.82], [1.15, 12.62, 38.45], [-1.65, 10.13, 38.34], [-2.74, 3.95, 37.48], [-0.23, 6.74, 37.35], [-3.69, 8.01, 37.0], [1.86, 11.04, 36.74], [1.41, 8.28, 36.12], [-0.42, 10.06, 36.14], [-3.37, 5.81, 36.09], [-1.4, 7.77, 35.48], [-5.6, 6.08, 35.24], [2.83, 9.96, 34.75], [-1.48, 5.13, 34.73], [-0.45, 11.22, 33.91], [-3.0, 8.62, 33.86], [0.42, 7.29, 33.43], [2.09, 11.7, 33.09], [-4.57, 7.16, 32.56], [-2.7, 5.24, 32.48], [-0.01, 9.42, 32.27], [-1.83, 7.47, 31.97], [2.39, 9.18, 31.88], [1.23, 13.04, 31.02], [-2.04, 10.11, 31.16], [3.06, 11.41, 30.62]], "largest_force_eV_per_A": 0.073}, "notes_on_the_results": {"warnings": ["Alone, the slab of Ba₃SiO₅ has states deep in its gap, as a face that isn't fully reconstructed does. Its bare levels, the dipole and the work may therefore be far from a real surface's, and so may the line-up where the crystals hardly bond.", "The joined cell has rearranged, moving an atom of Pd in Pd₇Se₄ by 1.5 Å, and another search could end elsewhere.", "Alone, the slab of Pd₇Se₄ has rearranged, moving an atom of Pd by 2.4 Å. Its bare levels are that slab's, and the work is measured against it.", "The joined cell is the search's own, and wasn't started again from the lower bare film, so it may not be the lowest. A lower one would have a higher work, and could have another line-up and dipole.", "The comparison with measurements had each search's own bare slabs and joined cell, so it doesn't test a work that is found this way."]}, "run_times": ["structure search with the learned potential PET-MAD and D3 (232 atoms): 1,486 s on 16 vCPUs (AMD EPYC).", "r²SCAN+rVV10 potentials and edges of a bulk crystal in our DFT code (18 atoms): 9 s on 16 vCPUs (AMD EPYC).", "HSE06 band edges of a bulk crystal in our DFT code (18 atoms): 22 s on 16 vCPUs (Intel Xeon).", "r²SCAN+rVV10 relaxation of a slab in our DFT code, 8 runs (88 to 232 atoms): 268 to 4,590 s each on 16 vCPUs (Intel Xeon).", "r²SCAN+rVV10 single point of a slab in our DFT code, 3 runs (232 atoms): 789 to 885 s each on 60 vCPUs (AMD EPYC, Intel Xeon).", "r²SCAN+rVV10 single point of a slab in our DFT code, 4 runs (88 to 144 atoms): 167 to 586 s each on 16 vCPUs (AMD EPYC, Intel Xeon).", "r²SCAN+rVV10 relaxation of the film that starts from the table's slab in our DFT code (88 atoms): 191 s on 16 vCPUs (Intel Xeon).", "r²SCAN+rVV10 single point of the film that starts from the table's slab in our DFT code (88 atoms): 299 s on 16 vCPUs (Intel Xeon).", "HSE06 band edges of Ba₃SiO₅, at listed points and over the zone, in our DFT code (18 atoms): 20 s on 16 vCPUs (AMD EPYC)."]}